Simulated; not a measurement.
{"title": "The binding of Ti–F pairs in CuAl₂", "host": {"structure": "the θ phase", "space_group": "I4/mcm (140)", "sites_in_the_supercell": 96, "its_shortest_side_Å": 12.0}, "method": "Plane-wave PAW DFT in VASP 6.6.1, at 0 K and with no zero-point energy, in one periodic supercell of the ideal crystal. The learned potential PET-MAD proposed starts, and r²SCAN relaxed them. PBEsol and RPBE are single points on those structures, scaled to each one's own volume, and might themselves prefer others. All three share r²SCAN's corrections for a denser k-mesh and for elastic images. Relaxations were at a fixed lattice, at 420 eV on a 2×2×2 shifted mesh. The pairs' began shaken, and any symmetry that they nearly ended with was then made exact. The guests' values are from final single points at 500 eV, on a 4×4×4 shifted mesh, with Gaussian smearing of 0.2 eV extrapolated to none. The denser mesh is 6×6×6 shifted, with r²SCAN's density held, so VASP warns of its stress and forces, which aren't used. The ratios of the host's axes are r²SCAN's in our DFT code, another code. The potential relaxed 38 placings of the pair, and r²SCAN 3 of those: the nearest few, and the potential's lowest. So a lower form, or a bound one further apart, can have been missed. Sites are compared without the correction for images, in the limit where the host is rich in Al, and another composition can favour another site. Alone, Ti was first relaxed without spin, and then given a starting moment in the final point. No lone moment over 0.15 μB lasted, and the pairs ran without spin. A run with spin began with a few cycles of PBEsol+U, which aren't meant to converge, so that its moments started full. No value has a U.", "definitions": "A binding energy is the total energy of the two lone guests' cells, less that of the pair's cell and the perfect one, so it's positive where they attract. It's corrected for each cell's elastic energy with its periodic images, by point dipoles in an anisotropic continuum, from r²SCAN's stresses and stiffness in all three methods. Each guest is on the site that r²SCAN found lowest for it alone, of those listed as tried, and may shift in a pair. Only the lowest place of each sort is given, and another, such as a second kind of void, can lie within 0.03 eV. The host lacks only the atoms that the guests replace. No further vacancy, antisite or third guest takes part, and nothing precipitates, though any of those may lie far lower. Spins are collinear, with no spin–orbit coupling. A relaxation volume is that by which the free crystal would swell, and a moment is that in the atom's own sphere. A guest's neighbours are the host's atoms up to 0.35 Å beyond its nearest. A lone guest's offset of under 0.1 Å from its site may only be left from a shaken start.", "lab_check": "Pairs in compounds haven't been checked against measurements.", "known_errors": "The cell's size is probably the largest error. Going from 108 to 256 atoms moved r²SCAN's binding energy of the closest pair by 0.004 eV (2%) for Al–Al in Cu and 0.005 (10%) for Cu–Cu in Al, but by 0.08 (48%) for Ti–O in Al, whose greatest fell by 0.06 (60%). So one of under about 0.1 eV may be the cell's, even where the methods agree. Relaxing at the coarser settings can leave 0.02 eV, which is 20% of a weak binding of 0.1 eV. In five cases, denser meshes moved r²SCAN's by up to 0.024 eV (at most 14% of a case's largest), and the other two methods', with the shared correction, by up to 0.04 (at most 42%). In two, a higher cutoff with harder datasets moved them by up to 0.008 eV (5%). Those tests moved a lone guest's relaxation volume by up to 1.3 Å³ (20%). A harder search with the same potential, from another seed, found no lower pair in 6 of 6 cases. All these tests were in Al or Cu, but for one of the self-consistent mesh in Mo. Halving the smearing moves a binding energy by 0.005 eV on average (5% of a weak one), and by up to 0.025. No second code has repeated these values.", "host's_volume_per_atom_Å³": {"r²SCAN": 14.35, "PBEsol": 14.46, "RPBE": 15.27}, "lone_guests_in_r²SCAN": {"Ti": {"site": "in place of Al", "other_sites_tried_eV_above_it": {"in place of Cu": 1.25}, "neighbours_Å": "4 Cu at 2.67, 1 Al at 2.69, 2 Al at 2.90, 4 Al at 2.97", "off_its_site_Å": 0.18, "Bader_charge": 1.12, "moment_μB": 0.14, "relaxation_volume_Å³": 0.8, "principal_elastic_dipoles_eV": [-2.2, 1.4, 2.4]}, "F": {"site": "between the sites", "other_sites_tried_eV_above_it": {"off-centre in a vacancy of Al": 0.65, "off-centre in a vacancy of Cu": 0.92}, "neighbours_Å": "2 Al at 1.77", "Bader_charge": -1.02, "relaxation_volume_Å³": 11.6, "principal_elastic_dipoles_eV": [4.2, 6.1, 14.2]}}, "pairs": [{"distance_Å": 1.9, "binding_energy_eV": {"r²SCAN": -0.485, "PBEsol": -0.33, "RPBE": -0.296}, "of_which_the_corrections_eV": {"for_images": 0.017, "to_the_densest_mesh": 0.051}, "r²SCAN": {"shared_neighbours": 0, "change_in_relaxation_volume_Å³": 3.0, "host's_largest_move_Å": 0.62, "Ti": {"neighbours_Å": "4 Cu at 2.55, 2 Al at 2.75, 2 Al at 2.86", "off_its_site_Å": 0.33, "Bader_charge": 1.33}, "F": {"neighbours_Å": "1 Al at 1.75", "Bader_charge": -0.92}}}, {"distance_Å": 3.23, "binding_energy_eV": {"r²SCAN": -0.08, "PBEsol": -0.093, "RPBE": -0.055}, "of_which_the_corrections_eV": {"for_images": 0.017, "to_the_densest_mesh": 0.02}, "r²SCAN": {"shared_neighbours": 0, "change_in_relaxation_volume_Å³": 0.8, "host's_largest_move_Å": 0.42, "Ti": {"neighbours_Å": "1 Al at 2.66, 4 Cu at 2.71, 4 Al at 2.92", "off_its_site_Å": 0.37, "Bader_charge": 1.12}, "F": {"neighbours_Å": "2 Al at 1.77", "Bader_charge": -1.02}}}, {"distance_Å": 3.93, "binding_energy_eV": {"r²SCAN": 0.184, "PBEsol": 0.166, "RPBE": 0.155}, "of_which_the_corrections_eV": {"for_images": 0.005, "to_the_densest_mesh": 0.029}, "r²SCAN": {"shared_neighbours": 1, "change_in_relaxation_volume_Å³": -0.2, "host's_largest_move_Å": 0.45, "Ti": {"neighbours_Å": "2 Cu at 2.67, 2 Cu at 2.69, 1 Al at 2.70, 1 Al at 2.72, 1 Al at 2.87, 2 Al at 2.94, 2 Al at 3.00", "off_its_site_Å": 0.17, "Bader_charge": 1.13}, "F": {"neighbours_Å": "1 Al at 1.77, 1 Al at 1.78", "Bader_charge": -1.02}}}], "greatest_binding_energy_of_these_eV": {"r²SCAN": 0.184, "PBEsol": 0.166, "RPBE": 0.155}, "the_methods'_agreement": {"the_closest_form": "repels in r²SCAN, PBEsol and RPBE", "each_method's_lowest_form": "attracts in r²SCAN, PBEsol and RPBE", "methods_that_prefer_another_form_than_r²SCAN's_by_over_0.02_eV": "none"}, "pairing_constant": {"about": "The number of pairs over the product of the lone guests' numbers, all three counted per host atom, in a dilute solution at equilibrium. It's summed over the listed forms that bind, each by its number of orientations, and has no vibrational or magnetic entropy, so it's good only to an order of magnitude at best. It's less sure where a lone guest rattles on its site, as F does in Cu, whose 24 orientations could as well count as one. The guests may not move fast enough to reach it.", "log10_at_100_°C": {"r²SCAN": 3.3, "PBEsol": 3.0, "RPBE": 2.9}, "log10_at_400_°C": {"r²SCAN": 2.2, "PBEsol": 2.0, "RPBE": 1.9}}, "atoms_near_r²SCAN's_lowest_pair_Å": "Ti 0.00 0.00 0.00; F 2.18 2.18 2.44; Al 3.43 3.43 2.46; Al 0.92 0.92 2.39; Cu -0.90 2.21 -1.20; Cu 2.21 -0.90 -1.20; Cu -0.86 2.23 1.24; Cu 2.23 -0.86 1.24; Al -1.91 -1.91 0.05; Al 3.15 1.19 4.95; Al 1.19 3.15 4.95; Al 3.08 1.13 -0.08; Al 1.13 3.08 -0.08; Al 1.16 1.16 -2.36; Al 0.14 -1.76 -2.35; Al -1.76 0.14 -2.35; Al 4.27 0.07 2.46; Al 0.07 4.27 2.46; Al -1.79 0.14 2.41; Al 0.14 -1.79 2.41; Al -2.87 1.22 0.04; Al 1.22 -2.87 0.04; Cu 5.14 2.13 1.22; Cu 2.13 5.14 1.22; Cu 5.17 2.16 3.66; Cu 2.16 5.17 3.66; Cu 2.19 -0.82 3.66; Cu -0.82 2.19 3.66", "doubts": ["Some of these results are doubtful; see the notes after them."], "notes_on_the_results": {"doubts": ["Some of the density's maxima lie between the atoms, and their electrons count in no Bader charge.", "r²SCAN's binding energy is still +0.18 eV in the farthest form, so further shells, and the guests' periodic images, may matter too."]}, "run_times": ["a reference's energy against its size, by r²SCAN in VASP, 3 runs (4 to 6 atoms): 88 to 1,612 s each on 32 vCPUs (AMD EPYC).", "a reference's energy against its size, by PBEsol in VASP (6 atoms): 805 s on 32 vCPUs (AMD EPYC).", "a reference's energy against its size, by RPBE in VASP (6 atoms): 822 s on 32 vCPUs (AMD EPYC).", "a relaxation by r²SCAN at the quick settings, in VASP, 14 runs (96 to 97 atoms): 474 to 3,761 s each on 32 vCPUs (AMD EPYC, Intel Xeon).", "the strained host, for its stiffness, by r²SCAN in VASP, 6 runs (6 atoms): 891 to 1,284 s each on 32 vCPUs (AMD EPYC).", "tests of the perfect cell for a distortion and a moment, by r²SCAN in VASP (96 atoms): 3,405 s on 32 vCPUs (Intel Xeon).", "a single point by r²SCAN at the final settings, and on a denser mesh with its density held, in VASP, 9 runs (96 to 97 atoms): 1,790 to 17,360 s each on 32 vCPUs (AMD EPYC, Intel Xeon).", "a search with the learned potential PET-MAD, 9 runs: 33 to 218 s each on 8 vCPUs (AMD EPYC, Intel Xeon).", "a single point by PBEsol at the final settings, in VASP, 6 runs (96 to 97 atoms): 481 to 3,941 s each on 32 vCPUs (AMD EPYC, Intel Xeon).", "a single point by RPBE at the final settings, in VASP, 6 runs (96 to 97 atoms): 765 to 4,062 s each on 32 vCPUs (AMD EPYC, Intel Xeon)."]}